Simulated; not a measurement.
{"formula": "SiAsSe3", "space_group": "R-3", "property": "Bader charges", "method": {"name": "r²SCAN+rVV10, with Bader's analysis of the density", "program": "our DFT code", "known_error": "In our tests on over 100 crystals, our DFT code's and VASP's mean charges of an element differed by 0.01 e in the median, and by about 0.3 e at most, in perchlorates, where our DFT code's match a calculation with all the electrons."}, "notes": ["A Bader charge is not an oxidation state: in a salt it's usually smaller, and in an alloy it also counts how the atoms share the space.", "Our own script averages the atoms' charges, and gives any maximum of the density on a bond between two like atoms of a non-metal or metalloid to those atoms.", "The remaining notes are on the crystal's structure and ground state.", "The gap in r²SCAN+rVV10 is typically 20 to 30% too narrow, by our tests."], "caution": "The crystal's structure or ground state is in some doubt; see the notes after the results.", "structure": {"cell": {"a": 6.425, "c": 21.658}, "sites": [["As", "6c", 0, 0, 0.1943], ["Si", "6c", 0, 0, 0.447], ["Se", "18f", -0.0115, 0.3287, 0.5893]], "relaxed_in": "r²SCAN+rVV10", "starting_structure": "a guess, made by putting other elements into a known structure and scaling its cell"}, "values": {"mean_charges_e": {"Si": 1.63, "As": 0.61, "Se": -0.75}, "mean_basin_volumes_Å3": {"As": 20.1, "Si": 11.0, "Se": 32.6}}, "ground_state": {"method": "r²SCAN+rVV10", "program": "our DFT code", "energy_above_hull_meV_per_atom": 66, "magnetic_order": "none"}, "notes_on_the_results": {"notes": ["The remaining notes are on the crystal's structure and ground state.", "The crystal's relaxation moved far from the starting structure."]}, "run_times": {"this_property": ["Our DFT code, r²SCAN+rVV10 single point with Bader charges (10 atoms, 196 k-points): 28 s on 4 vCPUs (AMD EPYC)."]}}